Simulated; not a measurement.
{"formula": "KCmO2", "space_group": "R-3m", "property": "magnetic ordering temperature, exchange couplings and magnons", "method": {"name": "r²SCAN linear response, with a classical Monte Carlo", "program": "The DFT code and UppASD 6.0.2", "known_error": "Our tests had too few crystals with such spins to give its error."}, "notes": ["These values belong to the calculated collinear order, which may well not be the real one, and another order would have others.", "The spins are turned slightly, with all the electrons free to relax, and the energy is mapped on E = −Σ J e·e over pairs of unit vectors, so a positive J favours parallel spins.", "The response is on a k-mesh of 64 points, with 172 empty bands and a smearing of 0.05 eV.", "The Curie–Weiss temperature is much rougher than an ordering temperature, and can have the wrong sign where couplings compete.", "With the same couplings, quantum spins S would have mean-field and Curie–Weiss temperatures (S + 1)/S times as large as these classical ones.", "The remaining notes are on the crystal's structure and ground state.", "Nearly all the compounds of Cm from which the hull is built are copies of like elements' compounds, so a missing competing phase is likelier than usual.", "A non-collinear magnetic order, of which none was calculated, may be lower.", "The gap in r²SCAN is typically 20 to 30% too narrow, by our tests.", "With spin–orbit coupling a gap in r²SCAN is usually too narrow, so it needn't be nearer the real one than the gap without.", "r²SCAN can choose the wrong magnetic order, or give one to a crystal that really has none."], "caution": "Some of these results are doubtful; see the notes after them.", "structure": {"cell": {"a": 3.579, "c": 18.706}, "sites": [["K", "3a", 0, 0, 0], ["Cm", "3b", 0, 0, 0.5], ["O", "6c", 0, 0, 0.2308]], "relaxed_in": "r²SCAN", "starting_structure": "a guess, made by putting other elements into another crystal's structure, with its cell estimated from like compounds, by learned potentials and a fit to DFT's volumes"}, "values": {"neel_temperature_K": null}, "ground_state": {"method": "r²SCAN", "program": "dft", "energy_above_hull_meV_per_atom": 0, "magnetic_order": "antiferromagnetic"}, "notes_on_the_results": {"notes": ["Because of the f moments of Cm, none of the figures below is given as a value.", "In this calculation it is an insulator. Its spins are Cm 6.97 μB, with what they induce around them. Spin–orbit coupling is left out, and the functional describes the f moments of Cm badly, so what follows may be far from the truth.", "The chief couplings in meV, each with the first atom's number of such neighbours and how their spins lie: Cm–Cm −5.86 (6 at 3.58 Å, 67% opposed), −0.09 (6 at 6.20 Å, 33% opposed), −0.03 (6 at 7.16 Å, 67% opposed), −0.01 (6 at 7.48 Å, 33% opposed).", "All of one atom's couplings add up to: Cm +8.86 meV. In such a sum each counts as positive where it favours this order. The model fades them out between 7 and 14 Å, and each sum is of the faded ones, though the chief couplings are given whole. Pairs that the crystal's symmetry relates have different couplings in this order, which no Heisenberg model on a rigid lattice would give. The couplings are therefore averaged, and then add up to: Cm +11.6 meV. In the model, parallel spins lie 24 meV per spin above this order, with the structure held.", "Cooled in UppASD, the model ends in a spiral or canted state, 2.8 meV per spin below this order. That gain is 32.4% of the cooled state's energy. In that state the Cm–Cm pairs at 3.58 Å that are parallel in this order have a mean cosine of −0.50, and the Cm–Cm pairs at 3.58 Å that are opposed in this order have a mean cosine of −0.50. That is for the averaged couplings. With those that were calculated, a small turn lowers this order's energy markedly, so a canted state or another order may lie lower.", "In a classical Monte Carlo (UppASD) the cooled state orders at 19 K, against 66 K in mean field. That state isn't the collinear order that was calculated. Couplings from small turns may not hold so far from the calculated order, so they suggest only that turning some spins would lower it. In one direction its order has next to no stiffness, since its layers or chains are hardly coupled or since couplings cancel, and a lone layer or chain of such spins never quite orders. So the Monte Carlo's figure is only an estimate: the temperature at which the order spreads across the finite sample that was simulated, or across one of its layers. Whether and where the real crystal orders would depend on its anisotropy and on quantum fluctuations, which are left out. The Curie–Weiss temperature is −139 K for these classical spins.", "In our tests this response put near neighbours' couplings up to about 4 meV too far in favour of the order that it started from. With couplings as weak as these, that can decide whether the order is stable, and raise its temperature and its magnons' energies and speeds."]}, "run_times": {"this_property": ["r²SCAN single point (16 atoms, 60 k-points, spin-polarised, light settings): 30 s on 4 vCPUs (Intel Xeon).", "r²SCAN single point with exchange couplings (16 atoms, 64 k-points, spin-polarised): 4.3 min on 16 vCPUs (Intel Xeon).", "UppASD, classical Heisenberg Monte Carlo temperature scan with the model's ground state (4 spins and 324 couplings per cell, supercells of some thousands of spins): 2.6 min on 16 vCPUs (AMD EPYC).", "Together these used 1.9 vCPU-hours."]}}